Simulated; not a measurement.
{"series": "O replaced by 2 X (1.8 per nm², or 1 for each (1×1) cell of the unreconstructed face), on bare monoclinic WO₃(001)", "what_changes": "the halogen X", "about": "These values are gathered from the members' own records, and the series may have further members that aren't given here. A pair of members is compared in the methods that have both. The methods disagree on it if two put it in opposite orders, each by more than any stated margin, and it's otherwise too close to tell if one is within that margin. Signs are counted likewise. A percentage is null where the mean size is within the margin. Agreement between methods doesn't show that they're right.", "quantities": [{"quantity": "the mean energy of O(surface) + 2 HX(g) → 2 X(surface) + H₂O(g), in eV", "methods_and_checks": ["r²SCAN+rVV10, on the lowest structures that a search on learned potentials and DFT's relaxations found. A mean or a change counts from the starting surface. RPBE, rev-vdW-DF2 and HSE06 are single points on the r²SCAN+rVV10 structures and lattice, and of those only rev-vdW-DF2 has dispersion. The cell keeps the untreated lattice, so a modified layer can be strained. Energies have no zero-point, thermal or spin–orbit terms, and none is a barrier. These values haven't been checked against measurements."], "members": [{"member": "F", "note": "The added atoms lie on the surface, and break none of its back bonds.", "r²SCAN+rVV10": -0.95, "RPBE": -0.09, "rev-vdW-DF2": -0.7, "HSE06": -0.47}, {"member": "Cl", "note": "The added atoms lie on the surface, and break none of its back bonds.", "r²SCAN+rVV10": -0.64, "RPBE": 0.38, "rev-vdW-DF2": -0.49, "HSE06": -0.12}, {"member": "Br", "note": "The added atoms lie on the surface, and break none of its back bonds.", "r²SCAN+rVV10": -0.77, "RPBE": 0.33, "rev-vdW-DF2": -0.62, "HSE06": -0.18}], "agreement": {"margin": 0.03, "all methods": {"on_each_member's_sign": {"agree": 1, "disagree": 2}, "on_each_pair's_order": {"agree": 3, "disagree": 0}}, "RPBE against r²SCAN+rVV10": {"on_each_member's_sign": {"agree": 1, "disagree": 2}, "on_each_pair's_order": {"agree": 3, "disagree": 0}, "mean_difference": 0.993, "mean_absolute_difference_as_percent_of_the_mean_size": 126.3, "mean_absolute_difference_in_changes_between_members_as_percent_of_their_mean_size": 77.4}, "rev-vdW-DF2 against r²SCAN+rVV10": {"on_each_member's_sign": {"agree": 3, "disagree": 0}, "on_each_pair's_order": {"agree": 3, "disagree": 0}, "mean_difference": 0.183, "mean_absolute_difference_as_percent_of_the_mean_size": 23.3, "mean_absolute_difference_in_changes_between_members_as_percent_of_their_mean_size": 32.3}, "HSE06 against r²SCAN+rVV10": {"on_each_member's_sign": {"agree": 3, "disagree": 0}, "on_each_pair's_order": {"agree": 3, "disagree": 0}, "mean_difference": 0.53, "mean_absolute_difference_as_percent_of_the_mean_size": 67.4, "mean_absolute_difference_in_changes_between_members_as_percent_of_their_mean_size": 35.5}}}, {"quantity": "the rise of the vacuum level over the slab's inside, in eV", "methods_and_checks": ["r²SCAN+rVV10, on the lowest structures that a search on learned potentials and DFT's relaxations found. A mean or a change counts from the starting surface. RPBE, rev-vdW-DF2 and HSE06 are single points on the r²SCAN+rVV10 structures and lattice, and of those only rev-vdW-DF2 has dispersion. The cell keeps the untreated lattice, so a modified layer can be strained. Energies have no zero-point, thermal or spin–orbit terms, and none is a barrier. These values haven't been checked against measurements."], "members": [{"member": "F", "r²SCAN+rVV10": 0.68, "RPBE": 0.65, "rev-vdW-DF2": 0.65, "HSE06": 0.74}, {"member": "Cl", "r²SCAN+rVV10": 0.38, "RPBE": 0.39, "rev-vdW-DF2": 0.3, "HSE06": 0.39}, {"member": "Br", "r²SCAN+rVV10": 0.21, "RPBE": 0.19, "rev-vdW-DF2": 0.1, "HSE06": 0.23}], "agreement": {"margin": 0.03, "all methods": {"on_each_member's_sign": {"agree": 3, "disagree": 0}, "on_each_pair's_order": {"agree": 3, "disagree": 0}}, "RPBE against r²SCAN+rVV10": {"on_each_member's_sign": {"agree": 3, "disagree": 0}, "on_each_pair's_order": {"agree": 3, "disagree": 0}, "mean_difference": -0.0133, "mean_absolute_difference_as_percent_of_the_mean_size": 4.7, "mean_absolute_difference_in_changes_between_members_as_percent_of_their_mean_size": 8.5}, "rev-vdW-DF2 against r²SCAN+rVV10": {"on_each_member's_sign": {"agree": 3, "disagree": 0}, "on_each_pair's_order": {"agree": 3, "disagree": 0}, "mean_difference": -0.0733, "mean_absolute_difference_as_percent_of_the_mean_size": 17.3, "mean_absolute_difference_in_changes_between_members_as_percent_of_their_mean_size": 17.0}, "HSE06 against r²SCAN+rVV10": {"on_each_member's_sign": {"agree": 3, "disagree": 0}, "on_each_pair's_order": {"agree": 3, "disagree": 0}, "mean_difference": 0.03, "mean_absolute_difference_as_percent_of_the_mean_size": 7.1, "mean_absolute_difference_in_changes_between_members_as_percent_of_their_mean_size": 10.6}}}, {"quantity": "the energy to take off WO₂X₂(g), in eV", "methods_and_checks": ["r²SCAN+rVV10. Each value is one local removal from the lowest structure that a search found, with ligands from within 5 Å. What stays behind was only relaxed, so a value is an upper bound, and can jump by several eV between members with the atom that was within reach and how well its hole heals. All the methods share those structures, so their agreement doesn't make such a jump a trend in etching. None has been checked against a measurement. RPBE, rev-vdW-DF2 and HSE06 are single points on the r²SCAN+rVV10 structures and lattice, and of those only rev-vdW-DF2 has dispersion. The cell keeps the untreated lattice, so a modified layer can be strained. Energies have no zero-point, thermal or spin–orbit terms, and none is a barrier."], "members": [{"member": "F", "note": "Bonds cut: 5 W–O and 1 W–F. It had 3 of its 4 ligands, and took 1 from other atoms.", "r²SCAN+rVV10": 3.94, "RPBE": 0.74, "rev-vdW-DF2": 3.24, "HSE06": 2.41}, {"member": "Cl", "note": "Bonds cut: 5 W–O and 1 W–Cl. It had 3 of its 4 ligands, and took 1 from other atoms.", "r²SCAN+rVV10": 3.62, "RPBE": 0.4, "rev-vdW-DF2": 3.05, "HSE06": 2.03}, {"member": "Br", "note": "Bonds cut: 5 W–O and 1 W–Br. It had 3 of its 4 ligands, and took 1 from other atoms.", "r²SCAN+rVV10": 3.7, "RPBE": 0.44, "rev-vdW-DF2": 3.16, "HSE06": 2.05}], "agreement": {"margin": 0.03, "all methods": {"on_each_member's_sign": {"agree": 3, "disagree": 0}, "on_each_pair's_order": {"agree": 2, "disagree": 0, "too_close_to_tell": 1}}, "RPBE against r²SCAN+rVV10": {"on_each_member's_sign": {"agree": 3, "disagree": 0}, "on_each_pair's_order": {"agree": 3, "disagree": 0}, "mean_difference": -3.23, "mean_absolute_difference_as_percent_of_the_mean_size": 86.0, "mean_absolute_difference_in_changes_between_members_as_percent_of_their_mean_size": 18.8}, "rev-vdW-DF2 against r²SCAN+rVV10": {"on_each_member's_sign": {"agree": 3, "disagree": 0}, "on_each_pair's_order": {"agree": 3, "disagree": 0}, "mean_difference": -0.603, "mean_absolute_difference_as_percent_of_the_mean_size": 16.1, "mean_absolute_difference_in_changes_between_members_as_percent_of_their_mean_size": 50.0}, "HSE06 against r²SCAN+rVV10": {"on_each_member's_sign": {"agree": 3, "disagree": 0}, "on_each_pair's_order": {"agree": 2, "disagree": 0, "too_close_to_tell": 1}, "mean_difference": -1.59, "mean_absolute_difference_as_percent_of_the_mean_size": 42.4, "mean_absolute_difference_in_changes_between_members_as_percent_of_their_mean_size": 37.5}}}]}